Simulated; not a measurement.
{"material": "Fm-3m NdN(100) on Fm-3m TmN(100)", "family": "junctions of semiconductors and insulators", "design": {"substrate": "TmN", "film": "NdN", "fit": 1}, "method": "One abrupt interface between two stoichiometric slabs in vacuum, at 0 K, with the film strained to the substrate. Indices are on the axes of each space group's standard setting. Each crystal was relaxed beforehand in r²SCAN+rVV10 in VASP. The learned potential PET-MAD ranked its faces and endings, and with D3 chose the arrangement, and but for magnetic metals and some other magnets set the film's thinning and inner displacements and each slab's far face, which DFT holds as they are. r²SCAN+rVV10 in our DFT code (PAW, 480 eV, dipole correction) relaxed up to 6 Å on each side of the interface, and the same atoms of each slab alone, for up to three pairs of endings. The values are those of the pair with the highest work of separation less the cost of its two cuts, which is the potential's less what the bare slabs gain in DFT. Band edges are those of the unstrained bulk crystals in HSE06, plus any spin–orbit shift from r²SCAN in VASP, lined up by the atoms' potentials in each slab's middle, and followed to the interface along any field there.", "check_against_measurements": {"summary": "The valence offsets were compared with published measurements on 103 pairs, whatever face was measured, and the conduction offsets on 40, many of them derived from measured gaps. They were 0.91 and 0.93 eV off (root mean square). Half of the valence offsets were within 0.38 eV, but 19 missed by over 1 eV, and the worst by 3.9 eV. Sorted afterwards, those with a face that is said to be made neutral by a partly filled plane, or with a warning of a field, did no better than predicting no change, and those with a gap of over 6 eV were about 1.2 eV off. The work and the dipole are unchecked. About a fifth of the library was added after this comparison: most of its magnets, ordered alloys and semimetals, every crystal of over 24 atoms, and those with Pr, Nd or a noble gas.", "properties": {"valence offset": {"bar": "missed, with a mean error in a change of 0.92 eV, against a bar of 0.35 and 1.76 for predicting no change", "least_change_taken_as_resolved": "0.95 eV"}, "conduction offset": {"bar": "missed, with a mean error in a change of 0.70 eV, against a bar of 0.35 and 1.42 for predicting no change", "least_change_taken_as_resolved": "0.95 eV"}}}, "known_limit": "Where our DFT code holds a lanthanide's 4f shell in the core, it uses pslibrary's PAW files with an added f projector. That projector was set by agreement with VASP, so a repeat in VASP isn't wholly independent.", "warnings": ["The 4f electrons of Nd and Tm are held in the core, as for a trivalent atom, by pslibrary's PAW files with an added f projector that was set by agreement with VASP.", "In real NdN, 4f levels can lie inside this gap, which may then be narrower, and neither code has them.", "Nothing tests how far the two crystals would react in time, or whether this interface could be grown. Other faces, endings or oxygen contents can give very different values."], "caution": "Some of these results are doubtful; see the notes after them.", "substrate": {"formula": "TmN", "space_group": "Fm-3m", "lattice_lengths_A": [4.776, 4.776, 4.776], "face": "(100)", "cells_in_the_ending": 1, "outer_planes_before_relaxing": "TmN, TmN at 2.4 Å", "on_the_relaxed_bare_face": "each element's outermost atom lies at a depth of 0.0 Å for Tm and 0.0 Å for N", "hse06_gap_eV": 0.94, "r2scan_rvv10_gap_without_spin_orbit_coupling_eV": 0.48, "spin_orbit_coupling_included": true, "bare_ionisation_energy_eV": 4.0, "bare_electron_affinity_eV": 3.06}, "film": {"formula": "NdN", "space_group": "Fm-3m", "lattice_lengths_A": [5.144, 5.144, 5.144], "face": "(100)", "cells_in_the_ending": 1, "outer_planes_before_relaxing": "NdN, NdN at 2.6 Å", "on_the_relaxed_bare_face": "each element's outermost atom lies at a depth of 0.0 Å for Nd and 0.1 Å for N", "note": "The lattice lengths are the unstrained crystal's, and the bare levels the strained film's.", "hse06_gap_eV": 0.5, "r2scan_rvv10_gap_without_spin_orbit_coupling_eV": 0.09, "spin_orbit_coupling_included": true, "bare_ionisation_energy_eV": 3.99, "bare_electron_affinity_eV": 3.5}, "fit": "4 cells of NdN(100) on 5 of TmN(100), with [01-1] along [01-3], in 57.0 Å² and 172 atoms; the film is strained by +3.8% and +3.8% in the plane and −1.8% along its normal", "values": {"valence_offset_eV": -0.09, "conduction_offset_eV": -0.53, "work_of_separation_J_per_m2": 0.88, "shortest_distance_across_A": 2.53, "interface_dipole_eV": -0.09, "alignment": "between types I and II, as the two valence edges are nearly level"}, "standard_errors": {"valence_offset_eV": 0.2, "conduction_offset_eV": 0.2, "interface_dipole_eV": 0.2}, "definitions": {"valence_offset_eV": "The film's valence edge less the substrate's.", "conduction_offset_eV": "The film's conduction edge less the substrate's.", "work_of_separation_J_per_m2": "The energy to part the interface into two relaxed slabs, with the film still strained.", "shortest_distance_across_A": "The shortest distance between an atom of the substrate and one of the film.", "interface_dipole_eV": "How far joining raises the film's levels against the substrate's, from where a common vacuum level puts them.", "standard_errors": "Rough allowances for tied endings, a field in a slab, charge in r²SCAN's bands or a semimetal's gap on the k-mesh. They aren't statistical, and leave out the method's own error."}, "search": ["the learned potential PET-MAD, with D3's dispersion, relaxed 32 placings, and has a work of separation of 0.90 J/m² for this one", "TmN ends, before relaxing and in one cell of its face, in TmN, TmN at 2.4 Å", "NdN ends, before relaxing and in one cell of its face, in NdN, NdN at 2.6 Å", "the potential has no spin, and was given Y in place of Tm and La in place of Nd"], "other_endings": [], "bonding": "shortest distance across 2.53 Å (N–Tm, the film's atom first); contacts within 1.17 times their covalent radii and 0.7 Å of both atoms' shortest: N–Tm 5.3 per nm² at 2.53–2.98 Å, Nd–N 7.0 per nm² at 2.78–3.13 Å, Nd–Tm 8.8 per nm² at 3.15–3.55 Å", "structure": {"cell_A": [[3.377, 6.755, 0.0], [-6.755, 3.377, 0.0], [0.0, 0.0, 60.48]], "symbols": "Tm N Tm N Tm N Tm N Tm N Tm N Tm N Tm N Tm N Tm N Tm N Tm N Tm N Tm N Tm N Tm N Tm N Tm N Tm N Tm N Tm N Tm N Tm N Tm N Tm N Tm N Tm N Tm N Tm N Tm N Tm N Tm N Tm N Tm N Tm N Tm N Tm N Tm N Tm N Tm N Tm N Tm N Tm N Tm N Tm N Tm N Tm N Tm N Tm N Tm N Nd N Nd N Nd N Nd N Nd N Nd N Nd N Nd N Nd N Nd N Nd N Nd N Nd N Nd N Nd N Nd N Nd N Nd N Nd N Nd N Nd N Nd N Nd N Nd N Nd N Nd N Nd N Nd N Nd N Nd N Nd N Nd N Nd N Nd N Nd N Nd N", "substrate_atoms": 100, "positions_from_the_learned_potential_A": [[-1.69, 5.06, 7.73], [-3.38, 3.38, 7.78], [-3.38, 3.38, 10.15], [-1.69, 5.07, 10.13], [-1.69, 5.07, 12.64], [-3.38, 3.38, 12.64], [-3.38, 3.38, 15.03], [-1.69, 5.07, 15.03], [-1.69, 5.07, 17.42], [-3.38, 3.38, 17.42], [-3.38, 3.38, 19.8], [-1.69, 5.07, 19.8], [-1.69, 5.07, 22.19], [-3.38, 3.38, 22.19], [-3.38, 3.38, 24.58], [-1.69, 5.07, 24.58], [-1.69, 5.04, 27.09], [-3.36, 3.38, 27.0], [-3.31, 3.46, 29.81], [-1.65, 5.05, 29.48], [-1.69, 8.44, 7.73], [-3.38, 6.75, 7.78], [-3.38, 6.75, 10.15], [-1.69, 8.44, 10.13], [-1.69, 8.44, 12.64], [-3.38, 6.76, 12.64], [-3.38, 6.76, 15.03], [-1.69, 8.44, 15.03], [-1.69, 8.44, 17.42], [-3.38, 6.76, 17.42], [-3.38, 6.76, 19.8], [-1.69, 8.44, 19.8], [-1.69, 8.44, 22.19], [-3.38, 6.76, 22.19], [-3.38, 6.76, 24.58], [-1.69, 8.44, 24.58], [-1.65, 8.48, 27.08], [-3.37, 6.76, 27.07], [-3.36, 6.81, 29.34], [-1.72, 8.52, 29.49], [-5.07, 5.06, 7.73], [3.37, 6.75, 7.78], [-6.75, 3.38, 10.15], [-5.07, 5.07, 10.13], [-5.07, 5.07, 12.64], [0.0, 0.0, 12.64], [0.0, 0.0, 15.03], [-5.07, 5.07, 15.03], [-5.07, 5.07, 17.42], [0.0, 0.0, 17.42], [0.0, 0.0, 19.8], [-5.07, 5.07, 19.8], [-5.07, 5.07, 22.19], [0.0, 0.0, 22.19], [0.0, 0.0, 24.58], [-5.07, 5.07, 24.58], [-5.05, 5.04, 27.07], [-0.02, 0.01, 27.11], [3.33, 6.73, 29.45], [-4.99, 5.08, 29.46], [1.69, 5.06, 7.73], [-0.0, 3.38, 7.78], [0.0, 3.38, 10.15], [1.69, 5.07, 10.13], [1.69, 5.07, 12.64], [0.0, 3.38, 12.64], [0.0, 3.38, 15.03], [1.69, 5.07, 15.03], [1.69, 5.07, 17.42], [0.0, 3.38, 17.42], [0.0, 3.38, 19.8], [1.69, 5.07, 19.8], [1.69, 5.07, 22.19], [0.0, 3.38, 22.19], [0.0, 3.38, 24.58], [1.69, 5.07, 24.58], [1.66, 5.07, 27.05], [-0.01, 3.35, 27.1], [0.06, 3.3, 29.5], [1.63, 5.03, 29.36], [-1.69, 1.69, 7.73], [-0.0, 6.75, 7.78], [0.0, 6.75, 10.15], [-1.69, 1.69, 10.13], [-1.69, 1.69, 12.64], [0.0, 6.76, 12.64], [0.0, 6.76, 15.03], [-1.69, 1.69, 15.03], [-1.69, 1.69, 17.42], [0.0, 6.76, 17.42], [0.0, 6.76, 19.8], [-1.69, 1.69, 19.8], [-1.69, 1.69, 22.19], [0.0, 6.76, 22.19], [0.0, 6.76, 24.58], [-1.69, 1.69, 24.58], [-1.71, 1.7, 27.1], [-0.02, 6.77, 27.1], [-0.07, 6.76, 29.55], [-1.72, 1.65, 29.58], [-3.81, 6.21, 52.75], [-1.28, 7.04, 52.66], [-1.28, 7.05, 50.25], [-3.82, 6.21, 50.34], [-3.81, 6.21, 47.64], [-1.28, 7.05, 47.64], [-1.28, 7.05, 45.12], [-3.81, 6.21, 45.12], [-3.81, 6.21, 42.59], [-1.28, 7.05, 42.59], [-1.28, 7.05, 40.07], [-3.81, 6.21, 40.07], [-3.81, 6.21, 37.54], [-1.28, 7.05, 37.54], [-1.24, 7.03, 34.98], [-3.88, 6.17, 34.84], [-4.09, 6.13, 32.43], [-0.91, 7.08, 32.5], [-5.5, 2.83, 52.75], [-2.97, 3.67, 52.66], [-2.97, 3.68, 50.25], [-5.51, 2.83, 50.34], [-5.5, 2.83, 47.64], [-2.97, 3.67, 47.64], [-2.97, 3.67, 45.12], [-5.5, 2.83, 45.12], [-5.5, 2.83, 42.59], [-2.97, 3.67, 42.59], [-2.97, 3.67, 40.07], [-5.5, 2.83, 40.07], [-5.5, 2.83, 37.54], [-2.97, 3.67, 37.54], [-3.01, 3.66, 34.96], [-5.45, 2.77, 34.94], [-1.99, 9.28, 32.41], [-3.09, 3.73, 32.32], [-0.44, 4.52, 52.75], [2.1, 5.35, 52.66], [2.1, 5.36, 50.25], [-0.44, 4.52, 50.34], [-0.44, 4.52, 47.64], [2.1, 5.36, 47.64], [2.1, 5.36, 45.12], [-0.44, 4.52, 45.12], [-0.44, 4.52, 42.59], [2.1, 5.36, 42.59], [2.1, 5.36, 40.07], [-0.44, 4.52, 40.07], [-0.44, 4.52, 37.54], [2.1, 5.36, 37.54], [2.12, 5.36, 34.93], [-0.53, 4.56, 34.92], [-0.64, 4.64, 32.45], [2.4, 5.55, 32.56], [-2.12, 1.14, 52.75], [0.41, 1.98, 52.66], [0.41, 1.99, 50.25], [-2.13, 1.14, 50.34], [-2.13, 1.14, 47.64], [0.41, 1.98, 47.64], [0.41, 1.98, 45.12], [-2.13, 1.14, 45.12], [-2.13, 1.14, 42.59], [0.41, 1.98, 42.59], [0.41, 1.98, 40.07], [-2.13, 1.14, 40.07], [-2.13, 1.14, 37.54], [0.41, 1.98, 37.54], [0.37, 1.99, 34.97], [-2.09, 1.18, 34.95], [-1.92, 1.13, 32.42], [0.33, 2.39, 32.53]], "relaxed_positions_A": [[-1.69, 5.06, 7.73], [-3.38, 3.38, 7.78], [-3.38, 3.38, 10.15], [-1.69, 5.07, 10.13], [-1.69, 5.07, 12.64], [-3.38, 3.38, 12.64], [-3.38, 3.38, 15.03], [-1.69, 5.07, 15.03], [-1.69, 5.07, 17.42], [-3.38, 3.38, 17.42], [-3.38, 3.38, 19.8], [-1.69, 5.07, 19.8], [-1.69, 5.07, 22.19], [-3.38, 3.38, 22.19], [-3.38, 3.38, 24.58], [-1.69, 5.07, 24.58], [-1.68, 5.03, 26.97], [-3.36, 3.38, 26.94], [-3.31, 3.49, 29.54], [-1.64, 5.06, 29.31], [-1.69, 8.44, 7.73], [-3.38, 6.75, 7.78], [-3.38, 6.75, 10.15], [-1.69, 8.44, 10.13], [-1.69, 8.44, 12.64], [-3.38, 6.76, 12.64], [-3.38, 6.76, 15.03], [-1.69, 8.44, 15.03], [-1.69, 8.44, 17.42], [-3.38, 6.76, 17.42], [-3.38, 6.76, 19.8], [-1.69, 8.44, 19.8], [-1.69, 8.44, 22.19], [-3.38, 6.76, 22.19], [-3.38, 6.76, 24.58], [-1.69, 8.44, 24.58], [-1.65, 8.48, 26.97], [-3.36, 6.76, 26.95], [-3.36, 6.81, 29.14], [-1.74, 8.51, 29.3], [-5.07, 5.06, 7.73], [3.37, 6.75, 7.78], [-6.75, 3.38, 10.15], [-5.07, 5.07, 10.13], [-5.07, 5.07, 12.64], [0.0, 0.0, 12.64], [0.0, 0.0, 15.03], [-5.07, 5.07, 15.03], [-5.07, 5.07, 17.42], [0.0, 0.0, 17.42], [0.0, 0.0, 19.8], [-5.07, 5.07, 19.8], [-5.07, 5.07, 22.19], [0.0, 0.0, 22.19], [0.0, 0.0, 24.58], [-5.07, 5.07, 24.58], [-5.05, 5.03, 26.96], [-0.01, 0.0, 26.99], [3.31, 6.7, 29.27], [-4.98, 5.1, 29.28], [1.69, 5.06, 7.73], [-0.0, 3.38, 7.78], [0.0, 3.38, 10.15], [1.69, 5.07, 10.13], [1.69, 5.07, 12.64], [0.0, 3.38, 12.64], [0.0, 3.38, 15.03], [1.69, 5.07, 15.03], [1.69, 5.07, 17.42], [0.0, 3.38, 17.42], [0.0, 3.38, 19.8], [1.69, 5.07, 19.8], [1.69, 5.07, 22.19], [0.0, 3.38, 22.19], [0.0, 3.38, 24.58], [1.69, 5.07, 24.58], [1.66, 5.08, 26.94], [-0.01, 3.34, 26.97], [0.09, 3.29, 29.31], [1.65, 4.99, 29.19], [-1.69, 1.69, 7.73], [-0.0, 6.75, 7.78], [0.0, 6.75, 10.15], [-1.69, 1.69, 10.13], [-1.69, 1.69, 12.64], [0.0, 6.76, 12.64], [0.0, 6.76, 15.03], [-1.69, 1.69, 15.03], [-1.69, 1.69, 17.42], [0.0, 6.76, 17.42], [0.0, 6.76, 19.8], [-1.69, 1.69, 19.8], [-1.69, 1.69, 22.19], [0.0, 6.76, 22.19], [0.0, 6.76, 24.58], [-1.69, 1.69, 24.58], [-1.71, 1.71, 26.99], [-0.02, 6.77, 26.99], [-0.08, 6.77, 29.35], [-1.71, 1.63, 29.38], [-3.82, 6.26, 52.33], [-1.29, 7.09, 52.24], [-1.29, 7.1, 49.82], [-3.83, 6.26, 49.91], [-3.82, 6.25, 47.22], [-1.29, 7.1, 47.22], [-1.29, 7.1, 44.69], [-3.82, 6.25, 44.69], [-3.82, 6.25, 42.17], [-1.29, 7.1, 42.17], [-1.29, 7.1, 39.64], [-3.82, 6.25, 39.64], [-3.82, 6.25, 37.12], [-1.29, 7.1, 37.12], [-1.22, 7.06, 34.62], [-3.93, 6.22, 34.51], [-4.2, 6.18, 32.11], [-0.84, 7.12, 32.15], [-5.51, 2.88, 52.33], [-2.98, 3.71, 52.24], [-2.97, 3.72, 49.82], [-5.52, 2.88, 49.91], [-5.51, 2.88, 47.22], [-2.98, 3.72, 47.22], [-2.98, 3.72, 44.69], [-5.51, 2.88, 44.69], [-5.51, 2.88, 42.17], [-2.98, 3.72, 42.17], [-2.98, 3.72, 39.64], [-5.51, 2.88, 39.64], [-5.51, 2.88, 37.12], [-2.98, 3.72, 37.12], [-3.05, 3.71, 34.61], [-5.42, 2.75, 34.6], [-1.91, 9.25, 32.09], [-3.14, 3.85, 32.04], [-0.44, 4.57, 52.33], [2.09, 5.4, 52.24], [2.09, 5.41, 49.82], [-0.45, 4.57, 49.91], [-0.45, 4.57, 47.22], [2.09, 5.41, 47.22], [2.09, 5.41, 44.69], [-0.45, 4.57, 44.69], [-0.45, 4.57, 42.17], [2.09, 5.41, 42.17], [2.09, 5.41, 39.64], [-0.45, 4.57, 39.64], [-0.45, 4.57, 37.12], [2.09, 5.41, 37.12], [2.16, 5.39, 34.55], [-0.59, 4.6, 34.6], [-0.79, 4.67, 32.13], [2.48, 5.67, 32.21], [-2.13, 1.19, 52.33], [0.4, 2.03, 52.24], [0.4, 2.04, 49.82], [-2.14, 1.19, 49.91], [-2.13, 1.19, 47.22], [0.4, 2.03, 47.22], [0.4, 2.03, 44.69], [-2.13, 1.19, 44.69], [-2.13, 1.19, 42.17], [0.4, 2.03, 42.17], [0.4, 2.03, 39.64], [-2.13, 1.19, 39.64], [-2.13, 1.19, 37.12], [0.4, 2.03, 37.12], [0.32, 2.08, 34.61], [-2.06, 1.2, 34.61], [-1.88, 1.11, 32.11], [0.28, 2.52, 32.18]], "largest_force_eV_per_A": 0.053}, "notes_on_the_results": {"warnings": ["In the slab of NdN, the elements' potentials have shifted from the bulk's by amounts that differ by 0.26 eV, and their mean places its edges.", "In r²SCAN's narrower gaps the two crystals' bands overlap, so charge that passes between them may make the offsets too small."]}, "run_times": ["structure search with the learned potential PET-MAD and D3 (172 atoms): 162 s on 16 vCPUs (Intel Xeon).", "r²SCAN+rVV10 potentials and edges of a bulk crystal in our DFT code, 2 runs (2 atoms): 4 to 6 s each on 16 vCPUs (AMD EPYC, Intel Xeon).", "HSE06 band edges of a bulk crystal in our DFT code, 2 runs (2 atoms): 7 to 11 s each on 16 vCPUs (AMD EPYC, Intel Xeon).", "r²SCAN+rVV10 relaxation of a slab in our DFT code, 3 runs (72 to 172 atoms): 55 to 1,299 s each on 16 vCPUs (AMD EPYC, Intel Xeon).", "r²SCAN+rVV10 single point of a slab in our DFT code, 3 runs (72 to 172 atoms): 101 to 685 s each on 16 vCPUs (Intel Xeon)."]}